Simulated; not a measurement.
{"material": "P6₃/mmc La(0001) on R-3m NaHF₂(01-12)", "family": "metals on semiconductors and insulators", "design": {"substrate": "NaHF2", "film": "La", "fit": 1}, "method": "One abrupt interface between two stoichiometric slabs in vacuum, at 0 K, with the film strained to the substrate. Indices are on the axes of each space group's standard setting. Each crystal was relaxed beforehand in r²SCAN+rVV10 in VASP. The learned potential PET-MAD ranked its faces and endings, and with D3 chose the arrangement, and but for magnetic metals and some other magnets set the film's thinning and inner displacements and each slab's far face, which DFT holds as they are. r²SCAN+rVV10 in our DFT code (PAW, 480 eV, dipole correction) relaxed up to 6 Å on each side of the interface, and the same atoms of each slab alone, for up to three pairs of endings. The values are those of the pair with the highest work of separation less the cost of its two cuts, which is the potential's less what the bare slabs gain in DFT. Band edges are those of the unstrained bulk crystals in HSE06, plus any spin–orbit shift from r²SCAN in VASP, lined up by the atoms' potentials in each slab's middle, and followed to the interface along any field there.", "check_against_measurements": {"summary": "The barriers were compared with published measurements on 249 pairs, whatever face was measured and with a pair's two barriers related by its measured gap, and were 0.45 eV off for electrons and 0.53 for holes (root mean square), with the largest misses on wide gaps. Their differences between two substrates under one metal beat predicting none, though for electrons only narrowly without the gaps of over 5 eV, but those between two metals on one substrate didn't: they were 0.44 eV off against 0.38, though 70% of those measured at 0.2 eV or more had the right sign. The works were compared with those of 62 pairs, mostly from liquid drops on ceramics or glass and then raised by 28% (the median by which the solid metals' calculated surface energies exceed their liquids' measured surface tensions), and were 0.76 J/m² too high on average, most of all on nitrides, SiC and diamond, and their differences were worse than predicting none (1.04 against 0.54 J/m²). The dipole is unchecked. Where two metals' barriers were calculated to differ by 0.65 eV or more, the measured difference was typically a third of that, so a ranking of metals is the calculation's, and may not hold in real contacts. The 25 electron barriers that were calculated at 0.6 eV or less, with 1.5 eV or more for holes, were 0.5 eV too low on average. About a fifth of the library was added after this comparison: most of its magnets, ordered alloys and semimetals, every crystal of over 24 atoms, and those with Pr, Nd or a noble gas. Eleven electron barriers with those metals, seven of them Cr's, were then 0.77 eV off, or 0.43 without Cr on BN, which was 2.2 eV too low. Three more were stopped unfinished.", "properties": {"electron barrier": {"bar": "missed, with an error in a change of substrate of 0.63 eV, against a bar of 0.40 and 1.31 for predicting no change", "least_change_taken_as_resolved": "0.65 eV"}, "hole barrier": {"bar": "missed, with an error in a change of substrate of 0.80 eV, against a bar of 0.40 and 1.71 for predicting no change", "least_change_taken_as_resolved": "0.8 eV"}}, "failed": {"a barrier's change between two metals on one substrate": "an error of 0.44 eV, against a bar of 0.40 and 0.38 for predicting no change", "work of separation": "an error in a change of 1.04 J/m², against a bar of 0.45 and 0.54 for predicting no change"}}, "known_limit": "Against measurements of liquid metals on crystals with a gap, this method's works of separation did worse than predicting no change. They are those of ideal, clean faces, and can be many times the measured ones, above all on diamond, SiC and nitrides. Our DFT code often warns that a k-mesh, which is shifted off Γ, lacks the crystal's symmetry. For 107 bulk crystals with that warning, the HSE06 gaps were within 0.1 eV of VASP's. Its effect on the slabs is untested.", "warnings": ["Nothing tests how far the two crystals would react in time, or whether this interface could be grown. Other faces, endings or oxygen contents can give very different values."], "substrate": {"formula": "NaHF2", "space_group": "R-3m", "lattice_lengths_A": [3.359, 3.359, 13.72], "face": "(01-12)", "cells_in_the_ending": 1, "outer_planes_before_relaxing": "F, NaH at 0.4 Å, F at 0.9 Å, F at 2.7 Å", "on_the_relaxed_bare_face": "each element's outermost atom lies at a depth of 0.0 Å for F, 0.4 Å for H and 0.5 Å for Na", "hse06_gap_eV": 9.41, "r2scan_rvv10_gap_without_spin_orbit_coupling_eV": 7.84, "spin_orbit_coupling_included": false, "bare_ionisation_energy_eV": 9.85, "bare_electron_affinity_eV": 0.44}, "film": {"formula": "La", "space_group": "P6_3/mmc", "lattice_lengths_A": [3.75, 3.75, 11.956], "face": "(0001)", "cells_in_the_ending": 1, "outer_planes_before_relaxing": "La, La at 3.0 Å", "note": "The lattice lengths are the unstrained crystal's, and the bare levels the strained film's.", "bare_work_function_eV": 3.31}, "fit": "8 cells of La(0001) on 6 of NaHF₂(01-12), with [1-100] along [2-1-10], in 100.1 Å² and 200 atoms; the film is strained by +3.4% and −0.7% in the plane and −1.5% along its normal", "values": {"electron_barrier_eV": 1.4, "hole_barrier_eV": 8.01, "work_of_separation_J_per_m2": 0.39, "shortest_distance_across_A": 2.55, "interface_dipole_eV": 1.47}, "standard_errors": {}, "definitions": {"electron_barrier_eV": "The substrate's conduction edge less the Fermi level.", "hole_barrier_eV": "The Fermi level less the substrate's valence edge.", "work_of_separation_J_per_m2": "The energy to part the interface into two relaxed slabs, with the film still strained.", "shortest_distance_across_A": "The shortest distance between an atom of the substrate and one of the film.", "interface_dipole_eV": "How far joining raises the film's levels against the substrate's, from where a common vacuum level puts them."}, "search": ["the learned potential PET-MAD, with D3's dispersion, relaxed 32 placings, and has a work of separation of 0.60 J/m² for this one", "NaHF₂ ends, before relaxing and in one cell of its face, in F, NaH at 0.4 Å, F at 0.9 Å, F at 2.7 Å", "La ends, before relaxing and in one cell of its face, in La, La at 3.0 Å"], "other_endings": [], "bonding": "shortest distance across 2.55 Å (La–F, the film's atom first); contacts within 1.17 times their covalent radii and 0.7 Å of both atoms' shortest: La–F 5.0 per nm² at 2.55–2.74 Å, La–Na 6.0 per nm² at 4.06–4.22 Å", "structure": {"cell_A": [[6.718, 0.0, 0.0], [0.0, 14.903, 0.0], [0.0, 0.0, 43.2]], "symbols": "F Na H F F Na H F F Na H F F Na H F F Na H F F Na H F F Na H F F Na H F F Na H F F Na H F F Na H F F Na H F F Na H F F Na H F F Na H F F Na H F F Na H F F Na H F F Na H F F Na H F F Na H F F Na H F F Na H F F Na H F F Na H F F Na H F F Na H F F Na H F F Na H F F Na H F F Na H F F Na H F F Na H F F Na H F F Na H F F Na H F F Na H F F Na H F F Na H F F Na H F F Na H F F Na H F La La La La La La La La La La La La La La La La La La La La La La La La La La La La La La La La", "substrate_atoms": 168, "positions_from_the_learned_potential_A": [[1.68, 1.58, 7.48], [3.36, 2.96, 7.92], [1.68, 0.56, 7.84], [1.68, 4.42, 8.25], [3.36, 2.78, 10.16], [1.68, 4.23, 10.56], [3.36, 1.74, 10.6], [3.36, 0.69, 11.03], [1.68, 3.95, 12.84], [3.36, 0.42, 13.28], [1.68, 2.91, 13.28], [1.68, 1.86, 13.73], [3.36, 0.12, 15.52], [1.68, 1.56, 15.96], [3.36, 4.04, 15.96], [0.0, 3.0, 16.41], [1.68, 1.26, 18.2], [3.36, 2.7, 18.64], [1.68, 0.21, 18.64], [1.68, 4.13, 19.08], [3.38, 2.43, 20.98], [1.68, 3.9, 21.31], [3.4, 1.44, 21.46], [6.67, 0.37, 21.94], [1.67, 3.44, 23.69], [6.67, 0.01, 24.13], [1.66, 2.52, 24.18], [1.65, 1.4, 24.75], [1.68, 6.55, 7.48], [3.36, 7.92, 7.92], [1.68, 5.53, 7.84], [1.68, 9.38, 8.25], [3.36, 7.75, 10.16], [1.68, 9.2, 10.56], [3.36, 6.71, 10.6], [3.36, 5.66, 11.03], [1.68, 8.92, 12.84], [3.36, 5.39, 13.28], [1.68, 7.88, 13.28], [1.68, 6.83, 13.73], [3.36, 5.09, 15.52], [1.68, 6.53, 15.96], [3.36, 9.01, 15.96], [0.0, 7.97, 16.41], [1.68, 6.23, 18.2], [3.36, 7.66, 18.64], [1.68, 5.18, 18.64], [1.68, 9.1, 19.08], [3.37, 7.4, 20.97], [1.68, 8.87, 21.31], [3.35, 6.41, 21.41], [0.02, 5.33, 21.9], [1.7, 8.41, 23.7], [6.71, 5.04, 24.09], [1.7, 7.4, 24.19], [1.68, 6.38, 24.72], [1.68, 11.52, 7.48], [3.36, 12.89, 7.92], [1.68, 10.49, 7.84], [1.68, 14.35, 8.25], [3.36, 12.72, 10.16], [1.68, 14.16, 10.56], [3.36, 11.68, 10.6], [3.36, 10.63, 11.03], [1.68, 13.89, 12.84], [3.36, 10.36, 13.28], [1.68, 12.84, 13.28], [1.68, 11.8, 13.73], [3.36, 10.06, 15.52], [1.68, 11.5, 15.96], [3.36, 13.98, 15.96], [0.0, 12.93, 16.41], [1.68, 11.19, 18.2], [3.36, 12.63, 18.64], [1.68, 10.15, 18.64], [1.68, 14.07, 19.08], [3.34, 12.39, 20.98], [1.68, 13.93, 21.27], [3.34, 11.38, 21.41], [0.03, 10.3, 21.9], [1.69, 13.54, 23.5], [0.07, 9.95, 24.09], [1.71, 12.58, 23.91], [1.72, 11.51, 24.52], [5.04, 1.58, 7.48], [6.72, 2.96, 7.92], [5.04, 0.56, 7.84], [5.04, 4.42, 8.25], [6.72, 2.78, 10.16], [5.04, 4.23, 10.56], [6.72, 1.74, 10.6], [6.72, 0.69, 11.03], [5.04, 3.95, 12.84], [6.72, 0.42, 13.28], [5.04, 2.91, 13.28], [5.04, 1.86, 13.73], [6.72, 0.12, 15.52], [5.04, 1.56, 15.96], [6.72, 4.04, 15.96], [3.36, 3.0, 16.41], [5.04, 1.26, 18.2], [6.72, 2.7, 18.64], [5.04, 0.21, 18.64], [5.04, 4.13, 19.08], [6.7, 2.43, 20.98], [5.04, 3.96, 21.27], [6.68, 1.43, 21.44], [3.41, 0.37, 21.96], [5.05, 3.6, 23.53], [3.38, 0.03, 24.17], [5.06, 2.61, 23.95], [5.05, 1.59, 24.57], [5.04, 6.55, 7.48], [6.72, 7.92, 7.92], [5.04, 5.53, 7.84], [5.04, 9.38, 8.25], [6.72, 7.75, 10.16], [5.04, 9.2, 10.56], [6.72, 6.71, 10.6], [6.72, 5.66, 11.03], [5.04, 8.92, 12.84], [6.72, 5.39, 13.28], [5.04, 7.88, 13.28], [5.04, 6.83, 13.73], [6.72, 5.09, 15.52], [5.04, 6.53, 15.96], [6.72, 9.01, 15.96], [3.36, 7.97, 16.41], [5.04, 6.23, 18.2], [6.72, 7.66, 18.64], [5.04, 5.18, 18.64], [5.04, 9.1, 19.08], [0.0, 7.41, 20.97], [5.05, 8.92, 21.28], [0.02, 6.41, 21.41], [3.33, 5.33, 21.9], [5.06, 8.49, 23.54], [3.35, 5.02, 24.08], [5.04, 7.58, 24.04], [5.02, 6.5, 24.68], [5.04, 11.52, 7.48], [6.72, 12.89, 7.92], [5.04, 10.49, 7.84], [5.04, 14.35, 8.25], [6.72, 12.72, 10.16], [5.04, 14.16, 10.56], [6.72, 11.68, 10.6], [6.72, 10.63, 11.03], [5.04, 13.89, 12.84], [6.72, 10.36, 13.28], [5.04, 12.84, 13.28], [5.04, 11.8, 13.73], [6.72, 10.06, 15.52], [5.04, 11.5, 15.96], [6.72, 13.98, 15.96], [3.36, 12.93, 16.41], [5.04, 11.19, 18.2], [6.72, 12.63, 18.64], [5.04, 10.15, 18.64], [5.04, 14.07, 19.08], [0.02, 12.38, 20.98], [5.04, 13.84, 21.32], [0.03, 11.38, 21.43], [3.35, 10.3, 21.87], [5.03, 13.29, 23.79], [3.32, 9.95, 24.05], [5.03, 12.34, 24.27], [5.03, 11.21, 24.79], [4.05, 13.4, 35.72], [1.83, 13.41, 32.98], [3.43, 14.77, 30.1], [1.65, 12.12, 26.98], [4.05, 2.22, 35.72], [1.83, 2.23, 32.98], [3.43, 3.6, 29.8], [1.64, 1.03, 27.31], [0.69, 0.36, 35.72], [5.19, 0.37, 32.98], [0.08, 1.77, 29.9], [5.02, 14.05, 27.65], [4.05, 5.95, 35.72], [1.83, 5.95, 32.98], [3.4, 7.37, 29.83], [1.7, 4.72, 27.46], [0.69, 4.08, 35.72], [5.19, 4.09, 32.98], [0.07, 5.44, 29.95], [4.96, 2.61, 26.98], [4.05, 9.67, 35.72], [1.83, 9.68, 32.98], [3.47, 11.07, 29.88], [1.64, 8.46, 27.44], [0.69, 7.81, 35.72], [5.19, 7.82, 32.98], [0.1, 9.19, 29.96], [5.03, 6.51, 27.2], [0.69, 11.53, 35.72], [5.19, 11.54, 32.98], [0.09, 12.91, 29.86], [5.08, 10.41, 27.31]], "relaxed_positions_A": [[1.68, 1.58, 7.48], [3.36, 2.96, 7.92], [1.68, 0.56, 7.84], [1.68, 4.42, 8.25], [3.36, 2.78, 10.16], [1.68, 4.23, 10.56], [3.36, 1.74, 10.6], [3.36, 0.69, 11.03], [1.68, 3.95, 12.84], [3.36, 0.42, 13.28], [1.68, 2.91, 13.28], [1.68, 1.86, 13.73], [3.36, 0.12, 15.52], [1.68, 1.56, 15.96], [3.36, 4.04, 15.96], [0.0, 3.0, 16.41], [1.68, 1.26, 18.2], [3.36, 2.7, 18.64], [1.68, 0.21, 18.64], [1.68, 4.13, 19.08], [3.37, 2.38, 20.9], [1.69, 3.85, 21.34], [3.39, 1.37, 21.42], [6.67, 0.36, 21.93], [1.69, 3.41, 23.58], [6.66, 0.03, 24.2], [1.69, 2.51, 24.13], [1.68, 1.42, 24.74], [1.68, 6.55, 7.48], [3.36, 7.92, 7.92], [1.68, 5.53, 7.84], [1.68, 9.38, 8.25], [3.36, 7.75, 10.16], [1.68, 9.2, 10.56], [3.36, 6.71, 10.6], [3.36, 5.66, 11.03], [1.68, 8.92, 12.84], [3.36, 5.39, 13.28], [1.68, 7.88, 13.28], [1.68, 6.83, 13.73], [3.36, 5.09, 15.52], [1.68, 6.53, 15.96], [3.36, 9.01, 15.96], [0.0, 7.97, 16.41], [1.68, 6.23, 18.2], [3.36, 7.66, 18.64], [1.68, 5.18, 18.64], [1.68, 9.1, 19.08], [3.36, 7.38, 20.9], [1.68, 8.86, 21.33], [3.36, 6.32, 21.32], [-0.0, 5.29, 21.79], [1.69, 8.62, 23.53], [6.74, 5.01, 24.09], [1.69, 7.45, 23.82], [1.7, 6.4, 24.04], [1.68, 11.52, 7.48], [3.36, 12.89, 7.92], [1.68, 10.49, 7.84], [1.68, 14.35, 8.25], [3.36, 12.72, 10.16], [1.68, 14.16, 10.56], [3.36, 11.68, 10.6], [3.36, 10.63, 11.03], [1.68, 13.89, 12.84], [3.36, 10.36, 13.28], [1.68, 12.84, 13.28], [1.68, 11.8, 13.73], [3.36, 10.06, 15.52], [1.68, 11.5, 15.96], [3.36, 13.98, 15.96], [0.0, 12.93, 16.41], [1.68, 11.19, 18.2], [3.36, 12.63, 18.64], [1.68, 10.15, 18.64], [1.68, 14.07, 19.08], [3.35, 12.38, 20.9], [1.68, 13.87, 21.34], [3.36, 11.34, 21.38], [-0.02, 10.32, 21.84], [1.69, 13.55, 23.56], [0.06, 9.98, 24.13], [1.69, 12.6, 24.05], [1.69, 11.56, 24.65], [5.04, 1.58, 7.48], [6.72, 2.96, 7.92], [5.04, 0.56, 7.84], [5.04, 4.42, 8.25], [6.72, 2.78, 10.16], [5.04, 4.23, 10.56], [6.72, 1.74, 10.6], [6.72, 0.69, 11.03], [5.04, 3.95, 12.84], [6.72, 0.42, 13.28], [5.04, 2.91, 13.28], [5.04, 1.86, 13.73], [6.72, 0.12, 15.52], [5.04, 1.56, 15.96], [6.72, 4.04, 15.96], [3.36, 3.0, 16.41], [5.04, 1.26, 18.2], [6.72, 2.7, 18.64], [5.04, 0.21, 18.64], [5.04, 4.13, 19.08], [6.72, 2.38, 20.9], [5.05, 3.86, 21.3], [6.7, 1.37, 21.41], [3.41, 0.36, 21.94], [5.06, 3.6, 23.51], [3.42, 0.03, 24.22], [5.05, 2.62, 24.03], [5.05, 1.64, 24.64], [5.04, 6.55, 7.48], [6.72, 7.92, 7.92], [5.04, 5.53, 7.84], [5.04, 9.38, 8.25], [6.72, 7.75, 10.16], [5.04, 9.2, 10.56], [6.72, 6.71, 10.6], [6.72, 5.66, 11.03], [5.04, 8.92, 12.84], [6.72, 5.39, 13.28], [5.04, 7.88, 13.28], [5.04, 6.83, 13.73], [6.72, 5.09, 15.52], [5.04, 6.53, 15.96], [6.72, 9.01, 15.96], [3.36, 7.97, 16.41], [5.04, 6.23, 18.2], [6.72, 7.66, 18.64], [5.04, 5.18, 18.64], [5.04, 9.1, 19.08], [0.01, 7.38, 20.9], [5.05, 8.84, 21.33], [0.01, 6.32, 21.33], [3.38, 5.28, 21.78], [5.05, 8.51, 23.57], [3.37, 5.0, 24.07], [5.05, 7.58, 24.07], [5.05, 6.48, 24.65], [5.04, 11.52, 7.48], [6.72, 12.89, 7.92], [5.04, 10.49, 7.84], [5.04, 14.35, 8.25], [6.72, 12.72, 10.16], [5.04, 14.16, 10.56], [6.72, 11.68, 10.6], [6.72, 10.63, 11.03], [5.04, 13.89, 12.84], [6.72, 10.36, 13.28], [5.04, 12.84, 13.28], [5.04, 11.8, 13.73], [6.72, 10.06, 15.52], [5.04, 11.5, 15.96], [6.72, 13.98, 15.96], [3.36, 12.93, 16.41], [5.04, 11.19, 18.2], [6.72, 12.63, 18.64], [5.04, 10.15, 18.64], [5.04, 14.07, 19.08], [0.02, 12.38, 20.9], [5.04, 13.78, 21.38], [0.01, 11.34, 21.37], [3.39, 10.31, 21.84], [5.04, 13.31, 23.67], [3.32, 9.98, 24.11], [5.04, 12.39, 24.22], [5.05, 11.29, 24.78], [3.94, 12.27, 36.13], [1.73, 12.28, 33.39], [2.95, 14.14, 30.39], [1.62, 12.14, 27.19], [3.94, 1.09, 36.13], [1.73, 1.1, 33.39], [3.1, 2.89, 30.4], [1.62, 1.24, 27.3], [0.59, -0.77, 36.13], [5.09, -0.76, 33.39], [-0.28, 1.21, 30.45], [5.05, 14.14, 27.95], [3.94, 4.82, 36.13], [1.73, 4.83, 33.39], [3.12, 6.72, 30.41], [1.75, 4.8, 27.79], [0.59, 2.96, 36.13], [5.09, 2.96, 33.39], [-0.37, 4.82, 30.32], [4.98, 2.66, 27.18], [3.94, 8.54, 36.13], [1.73, 8.55, 33.39], [3.06, 10.52, 30.38], [1.72, 8.55, 27.73], [0.59, 6.68, 36.13], [5.09, 6.69, 33.39], [-0.34, 8.53, 30.31], [4.99, 6.68, 27.19], [0.59, 10.41, 36.13], [5.09, 10.42, 33.39], [-0.24, 12.21, 30.44], [5.0, 10.64, 27.35]], "largest_force_eV_per_A": 0.18}, "run_times": ["structure search with the learned potential PET-MAD and D3 (200 atoms): 807 s on 16 vCPUs (AMD EPYC).", "r²SCAN+rVV10 potentials and edges of a bulk crystal in our DFT code (4 atoms): 4 s on 16 vCPUs (AMD EPYC).", "HSE06 band edges of a bulk crystal in our DFT code (4 atoms): 9 s on 16 vCPUs (Intel Xeon).", "r²SCAN+rVV10 relaxation of a slab in our DFT code, 3 runs (168 to 200 atoms): 126 to 2,284 s each on 16 vCPUs (AMD EPYC, Intel Xeon).", "r²SCAN+rVV10 single point of a slab in our DFT code, 2 runs (168 to 200 atoms): 114 to 310 s each on 16 vCPUs (AMD EPYC).", "r²SCAN+rVV10 relaxation of a slab in our DFT code (32 atoms): 339 s on 16 vCPUs (Intel Xeon).", "r²SCAN+rVV10 single point of a slab in our DFT code (32 atoms): 128 s on 16 vCPUs (AMD EPYC)."]}